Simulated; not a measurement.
{"reaction": "Ir(acac)(cod) + TiCl4 → Ir(cod)Cl + Ti(acac)Cl3", "what": "Exchange of ligands in the gas: acac on Ir changes places with Cl on the Ti of TiCl4.", "abbreviations": {"acac": "acetylacetonate, C5H7O2", "cod": "1,5-cyclooctadiene, C8H12"}, "about": "One reaction of two uncharged molecules in the gas. The first is a precursor for atomic layer or chemical vapour deposition, a fragment of one or the product of its earlier exchanges, and the other a co-reactant, etchant, by-product or radical that it may meet. Such reactions run where doses overlap, and are only analogues of those on a surface. The reaction was listed by rule, so the same pair may react faster in another way, and its molecules may never have been made. Each is taken as a monomer, though some, such as BH3 and many of Al's, dimerise. Formulas show which atoms are joined, and no multiple bonds.", "method": {"program": "PySCF 2.15.1, in Gaussian basis sets with density fitting. Elements beyond Kr have scalar-relativistic core potentials, and lighter ones no relativity.", "search": "The learned potential OrbMol-v2 searched each molecule's shapes, conformers and spins. It sought the path from random guesses with the bonds half made, and by drawing the free molecules together, and followed each saddle down on both sides. Isomers of one complex are taken to interconvert freely.", "structures": "The lowest few forms of each molecule and the lowest path's saddles were relaxed in ωB97X-D3(BJ), in def2-TZVP with def2-SVP on C and H. So were that path's intermediates, and the reactants' complex and the deepest one where the potential binds them by over 34 kJ/mol, in one whole spin. That functional also gave the harmonic vibrations (by finite differences), the dipoles, the Mayer bond orders and the Hirshfeld charges, whose free atoms are spherical, spin-restricted Hartree–Fock ones.", "energies": "Single points on those structures in def2-TZVPD, with no counterpoise correction. ωB97M-V is the main method, and each molecule has the spin that is lowest in it. Open shells are unrestricted, and so is a singlet saddle, pair's complex or molecule with a partly filled d shell, where ωB97X-D3(BJ) finds that lower. Those states were tested for stability only in that functional, from which the others start. The d⁰ molecules of Cr, Ru and Os were tested too, unless a doubt says otherwise, but are taken as open shells only where all four functionals prefer that by 8 kJ/mol or more, since exact exchange favours it. Other singlet molecules are restricted and untested. r²SCAN has no exact exchange, and usually puts barriers too low. Spin–orbit coupling is left out, but for the levels of free O, OH and halogen atoms, which are from separate first-order PBE0 runs in our DFT code.", "thermal_terms": "Ideal gases at 1 bar, of rigid rotors with unscaled harmonic vibrations, each in one conformer. The entropy of modes under about 100 cm⁻¹ is damped by Grimme's formula. All the methods share these terms.", "rates": "Transition-state theory from the free reactants over each saddle, with Eckart's tunnelling. That is in series with their meeting, as hard spheres 5 Å across, and with the products' parting, by detailed balance with such a meeting (or for a single product, with its falling apart at kT/h). They're forward rates, in the limit of high pressure, with any complex in a steady state. An error of 10 kJ/mol changes one eightfold at 300 °C. The shared entropies' error can be tenfold too, and isn't in the spread."}, "known_errors": ["Against measurements on small molecules, ωB97M-V missed three of our five marks. Its reaction enthalpies are off by 7 kJ/mol on average (8%) in 27 cases with no transition metal, which passed, and by 20 (24%) in 14 with one, which missed. Its 16 rates of abstraction are off threefold on average, which passed. Its 12 other rates are off twentyfold, and their changes between like cases by 106%, which missed. The worst are its only two of transition metals: Ti(NMe2)4 with NH3 is ten million times too slow, for no known reason, and Fe(CO)4 with H2, which changes spin, 20,000 times too fast. Its 20 activation energies are off by 7 kJ/mol (42%), which missed. In that order CCSD(T), which lacks that Ti case, is off by 6%, 16%, elevenfold, eightfold and 21%. Four more cases have no calculated rate. Nearly all the rates are of silanes and germanes, and none is of Mo, W, Ru, Rh or Ir, nor of an exchange between centres, a silylation, an addition to an oxo or a transfer of O.", "In 47 random cases with a rate, most of them small, a separate search from other random starts gave one over ten times higher in 1 (2%), by 300,000 times, and over ten times lower in 2.", "DFT refines only the potential's lowest saddle for a stage, unless that fails. "], "molecules": {"Ir(acac)(cod)": {"spin": "singlet", "reacting_bonds": ["Ir–O 2.06 Å, order 0.44; summed over that group's 2 donor atoms, 0.87"], "charges_e": ["Ir +0.20"], "dipole_D": 1.87, "symmetry_number": 2}, "TiCl4": {"spin": "singlet", "reacting_bonds": ["Ti–Cl 2.16 Å, order 1.20"], "dipole_D": 0.0, "symmetry_number": 12}, "Ir(cod)Cl": {"spin": "singlet", "reacting_bonds": ["Ir–Cl 2.29 Å, order 0.84"], "charges_e": ["Ir +0.24"], "dipole_D": 4.66, "symmetry_number": 1}, "Ti(acac)Cl3": {"spin": "singlet", "reacting_bonds": ["Ti–O 1.90 Å, order 0.69; summed over that group's 2 donor atoms, 1.19"], "dipole_D": 7.72, "symmetry_number": 1}}, "reaction_enthalpy_at_298_K_kJ_mol": {"ωB97M-V": 41.2, "PW6B95-D3(BJ)": 32.0, "PBE0-D3(BJ)": 34.6, "r²SCAN-D4": 39.9, "range": "9.2 kJ/mol, 25% of their mean size", "signs": "agree"}, "of_which_zero_point_kJ_mol": -2.4, "reaction_entropy_at_298_K_J_mol_K": 34.3, "ωB97M-V_reaction_free_energy_at_1_bar_kJ_mol": {"100 °C": 28.6, "200 °C": 25.5, "300 °C": 22.4, "400 °C": 19.3}, "paths": [{"whole_spin": "singlet", "tries": 192, "path": "The lowest found. A lower one may exist.", "stages": [{"imaginary_mode_cm-1": "19i", "enthalpy_over_the_free_reactants_at_298_K_kJ_mol": {"ωB97M-V": -26.7, "PW6B95-D3(BJ)": -26.6, "PBE0-D3(BJ)": -23.9, "r²SCAN-D4": -20.3, "range": "6.4 kJ/mol, 26% of their mean size", "signs": "agree"}, "of_which_zero_point_kJ_mol": 2.5, "entropy_at_298_K_J_mol_K": -192.6, "parting": ["Ir–O 2.11 Å, order 0.34", "Ti–Cl 2.32 Å, order 0.85"], "forming": ["Ir–Cl 2.51 Å, order 0.32", "Ti–O 1.95 Å, order 0.54"], "charge_on_the_first_reactants_atoms_e": 0.2, "structure_Å": "Ir 0.00 0.00 0.00; C -3.43 2.70 0.15; H -2.83 3.09 0.98; H -3.66 3.51 -0.55; H -4.37 2.30 0.57; C -2.68 1.59 -0.51; O -2.32 0.60 0.28; C -2.39 1.57 -1.85; H -2.81 2.35 -2.48; C -1.65 0.51 -2.50; C -1.89 0.29 -3.97; H -1.14 -0.40 -4.38; H -2.90 -0.14 -4.10; H -1.87 1.24 -4.51; O -0.83 -0.23 -1.93; C 1.20 -0.45 1.66; H 0.76 -1.30 2.20; C 0.57 0.81 1.85; H -0.31 0.82 2.50; C 1.32 2.13 1.74; H 0.91 2.85 2.46; H 2.37 1.98 2.03; C 1.23 2.71 0.32; H 2.12 3.33 0.08; H 0.36 3.38 0.25; C 1.03 1.62 -0.72; H 0.58 1.99 -1.65; C 1.84 0.43 -0.83; H 1.91 -0.02 -1.83; C 3.05 0.19 0.07; H 3.48 1.15 0.38; H 3.84 -0.32 -0.50; C 2.66 -0.66 1.29; H 2.78 -1.72 1.04; H 3.31 -0.46 2.15; Ti -3.19 -0.82 1.29; Cl -3.15 0.38 3.14; Cl -1.31 -2.03 0.66; Cl -4.98 -0.52 0.04; Cl -3.97 -2.67 2.23"}, {"saddle_between": "an intermediate with both the old and the new bonds and the products' complex, by descents in DFT", "imaginary_mode_cm-1": "34i", "enthalpy_over_the_free_reactants_at_298_K_kJ_mol": {"ωB97M-V": -3.3, "PW6B95-D3(BJ)": -13.4, "PBE0-D3(BJ)": -0.8, "r²SCAN-D4": 4.3, "range": "17.7 kJ/mol, of values near zero", "signs": "differ"}, "of_which_zero_point_kJ_mol": 2.5, "entropy_at_298_K_J_mol_K": -185.8, "parting": ["Ir–O 2.17 Å, order 0.26", "Ti–Cl 3.57 Å, order 0.07"], "forming": ["Ir–Cl 2.34 Å, order 0.72", "Ti–O 1.78 Å, order 0.89"], "other_bonds_between_the_two": ["Ir–Ti 3.41 Å, order 0.14"], "charge_on_the_first_reactants_atoms_e": 0.22, "structure_Å": "Ir 0.00 0.00 0.00; C -1.48 2.35 -3.36; H -0.49 2.81 -3.32; H -1.84 2.27 -4.40; H -2.20 2.98 -2.81; C -1.45 1.00 -2.69; O -0.45 0.72 -1.99; C -2.59 0.13 -2.88; H -3.49 0.58 -3.32; C -2.63 -1.18 -2.55; C -3.86 -2.03 -2.64; H -3.65 -2.94 -3.24; H -4.12 -2.36 -1.62; H -4.70 -1.48 -3.08; O -1.54 -1.81 -2.13; C 0.55 -1.07 1.71; H -0.28 -1.69 2.04; C 0.45 0.32 2.01; H -0.48 0.64 2.50; C 1.66 1.21 2.25; H 1.43 1.95 3.03; H 2.49 0.60 2.65; C 2.09 1.93 0.96; H 3.16 2.18 0.98; H 1.54 2.88 0.88; C 1.75 1.12 -0.28; H 1.62 1.72 -1.19; C 2.05 -0.25 -0.47; H 2.14 -0.59 -1.51; C 2.82 -1.09 0.56; H 3.53 -0.44 1.09; H 3.43 -1.84 0.03; C 1.87 -1.79 1.55; H 1.65 -2.81 1.18; H 2.36 -1.92 2.53; Ti -0.72 -3.10 -1.22; Cl -2.26 -0.38 0.49; Cl 1.40 -3.25 -1.68; Cl -1.49 -4.81 -2.36; Cl -1.23 -3.79 0.78"}], "lowest_complexes_found": [{"what": "the products' complex", "enthalpy_over_the_free_reactants_at_298_K_kJ_mol": {"ωB97M-V": -115.4, "PW6B95-D3(BJ)": -121.6, "PBE0-D3(BJ)": -114.0, "r²SCAN-D4": -106.1, "range": "15.5 kJ/mol, 14% of their mean size", "signs": "agree"}, "entropy_at_298_K_J_mol_K": -180.4, "parting": ["Ir–O 3.14 Å, order 0.00", "Ti–Cl 2.52 Å, order 0.60"], "forming": ["Ir–Cl 2.39 Å, order 0.47", "Ti–O 1.89 Å, order 0.75; summed over that group's 2 donor atoms, 1.27"], "other_bonds_between_the_two": ["Ir–Cl 2.40 Å, order 0.44"], "charge_on_the_first_reactants_atoms_e": 0.18}]}], "rates": {"°C": [100, 200, 300, 400], "log10_rate_constant_cm3_per_molecule_and_s": {"ωB97M-V": [-15.8, -15.8, -15.8, -15.8], "PW6B95-D3(BJ)": [-14.4, -14.7, -14.9, -15.1], "PBE0-D3(BJ)": [-16.1, -16.1, -16.1, -16.0], "r²SCAN-D4": [-16.9, -16.7, -16.5, -16.4], "range": [2.5, 2.0, 1.6, 1.3]}, "ωB97M-V_log10_chance_per_collision": [-6.1, -6.2, -6.2, -6.2], "ωB97M-V_limited_at_300_°C_by": "a saddle", "ωB97M-V_tunnelling_factor_at_the_highest_saddle": [1.0, 1.0, 1.0, 1.0]}, "doubts": ["Some of these results are doubtful; see the notes after them."], "notes_on_the_results": {"doubts": ["Its highest saddle lies below the free reactants in electronic energy, where transition-state theory overstates the rate. No barrier was sought on the way into the complex before it."]}, "run_times": ["search over shapes, conformers and spins, with the learned potential OrbMol-v2 (35 atoms): 185 s on 16 vCPUs (AMD EPYC).", "ωB97X-D3(BJ) relaxations and vibrations, and single points in four functionals, in PySCF, 2 runs (18 to 35 atoms): 1,382 to 6,619 s each on 16 vCPUs (AMD EPYC).", "search over shapes, conformers and spins, with the learned potential OrbMol-v2, 3 runs (5 to 22 atoms): 18 to 69 s each on 4 vCPUs (Intel Xeon).", "ωB97X-D3(BJ) relaxations and vibrations, and single points in four functionals, in PySCF, 2 runs (5 to 22 atoms): 186 to 1,727 s each on 8 vCPUs (AMD EPYC).", "search for a reaction's path, with the learned potential OrbMol-v2, 2 runs (40 atoms): 3,142 to 3,932 s each on 16 vCPUs (AMD EPYC).", "ωB97X-D3(BJ) saddle search and vibrations, and single points in four functionals, in PySCF, 2 runs (40 atoms): 34,022 to 49,304 s each on 32 vCPUs (AMD EPYC, Intel Xeon).", "ωB97X-D3(BJ) relaxation of a complex, its vibrations, and single points in four functionals, in PySCF, 2 runs (40 atoms): 20,290 to 20,892 s each on 32 vCPUs (AMD EPYC)."]}